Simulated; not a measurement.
{"material": "Pm-3m ScAl₃(100) on I4mm BaSrTi₂O₆(110) [perovskite (100)]", "family": "metals on semiconductors and insulators", "design": {"substrate": "BaSrTi2O6", "film": "ScAl3", "fit": 1}, "method": "One abrupt interface between two stoichiometric slabs in vacuum, at 0 K, with the film strained to the substrate. Indices are on the axes of each space group's standard setting. Each crystal was relaxed beforehand in r²SCAN+rVV10 in VASP. The learned potential PET-MAD ranked its faces and endings, and with D3 chose the arrangement, and but for magnetic metals and some other magnets set the film's thinning and inner displacements and each slab's far face, which DFT holds as they are. r²SCAN+rVV10 in our DFT code (PAW, 480 eV, dipole correction) relaxed up to 6 Å on each side of the interface, and the same atoms of each slab alone, for up to three pairs of endings. The values are those of the pair with the highest work of separation less the cost of its two cuts, which is the potential's less what the bare slabs gain in DFT. Band edges are those of the unstrained bulk crystals in HSE06, plus any spin–orbit shift from r²SCAN in VASP, lined up by the atoms' potentials in each slab's middle, and followed to the interface along any field there.", "check_against_measurements": {"summary": "The barriers were compared with published measurements on 249 pairs, whatever face was measured and with a pair's two barriers related by its measured gap, and were 0.45 eV off for electrons and 0.53 for holes (root mean square), with the largest misses on wide gaps. Their differences between two substrates under one metal beat predicting none, though for electrons only narrowly without the gaps of over 5 eV, but those between two metals on one substrate didn't: they were 0.44 eV off against 0.38, though 70% of those measured at 0.2 eV or more had the right sign. The works were compared with those of 62 pairs, mostly from liquid drops on ceramics or glass and then raised by 28% (the median by which the solid metals' calculated surface energies exceed their liquids' measured surface tensions), and were 0.76 J/m² too high on average, most of all on nitrides, SiC and diamond, and their differences were worse than predicting none (1.04 against 0.54 J/m²). The dipole is unchecked. Where two metals' barriers were calculated to differ by 0.65 eV or more, the measured difference was typically a third of that, so a ranking of metals is the calculation's, and may not hold in real contacts. The 25 electron barriers that were calculated at 0.6 eV or less, with 1.5 eV or more for holes, were 0.5 eV too low on average. About a fifth of the library was added after this comparison: most of its magnets, ordered alloys and semimetals, every crystal of over 24 atoms, and those with Pr, Nd or a noble gas. Eleven electron barriers with those metals, seven of them Cr's, were then 0.77 eV off, or 0.43 without Cr on BN, which was 2.2 eV too low. Three more were stopped unfinished.", "properties": {"electron barrier": {"bar": "missed, with an error in a change of substrate of 0.63 eV, against a bar of 0.40 and 1.31 for predicting no change", "least_change_taken_as_resolved": "0.65 eV"}, "hole barrier": {"bar": "missed, with an error in a change of substrate of 0.80 eV, against a bar of 0.40 and 1.71 for predicting no change", "least_change_taken_as_resolved": "0.8 eV"}}, "failed": {"a barrier's change between two metals on one substrate": "an error of 0.44 eV, against a bar of 0.40 and 0.38 for predicting no change", "work of separation": "an error in a change of 1.04 J/m², against a bar of 0.45 and 0.54 for predicting no change"}}, "known_limit": "Against measurements of liquid metals on crystals with a gap, this method's works of separation did worse than predicting no change. They are those of ideal, clean faces, and can be many times the measured ones, above all on diamond, SiC and nitrides. Our DFT code often warns that a k-mesh, which is shifted off Γ, lacks the crystal's symmetry. For 107 bulk crystals with that warning, the HSE06 gaps were within 0.1 eV of VASP's. Its effect on the slabs is untested.", "warnings": ["BaSrTi₂O₆ is a small ordered cell, which stands for a crystal whose mixed atoms are usually disordered. Its gap and band edges may differ from a random one's by a few tenths of an eV.", "Nothing tests how far the two crystals would react in time, or whether this interface could be grown. Other faces, endings or oxygen contents can give very different values."], "caution": "Some of these results are doubtful; see the notes after them.", "substrate": {"formula": "BaSrTi2O6", "space_group": "I4mm", "lattice_lengths_A": [5.577, 5.577, 7.928], "face": "(110)", "cells_in_the_ending": 1, "outer_planes_before_relaxing": "Ti₂O₄, BaSrO₂ at 2.0 Å", "on_the_relaxed_bare_face": "each element's outermost atom lies at a depth of 0.0 Å for O, 0.1 Å for Ti, 1.8 Å for Sr and 1.9 Å for Ba", "hse06_gap_eV": 3.31, "r2scan_rvv10_gap_without_spin_orbit_coupling_eV": 2.23, "spin_orbit_coupling_included": true, "bare_ionisation_energy_eV": 7.32, "bare_electron_affinity_eV": 4.01}, "film": {"formula": "ScAl3", "space_group": "Pm-3m", "lattice_lengths_A": [4.079, 4.079, 4.079], "face": "(100)", "cells_in_the_ending": 1, "outer_planes_before_relaxing": "ScAl, Al₂ at 2.0 Å", "on_the_relaxed_bare_face": "each element's outermost atom lies at a depth of 0.0 Å for Sc and 0.2 Å for Al", "note": "The lattice lengths are the unstrained crystal's, and the bare levels the strained film's.", "bare_work_function_eV": 3.64}, "fit": "2 cells of ScAl₃(100) on 1 of BaSrTi₂O₆(110), with [01-1] along [1-11], in 31.3 Å² and 74 atoms; the film is strained by −2.8% and −3.3% in the plane and +2.0% along its normal", "values": {"electron_barrier_eV": 0.15, "hole_barrier_eV": 3.15, "work_of_separation_J_per_m2": 2.53, "shortest_distance_across_A": 2.13, "interface_dipole_eV": -0.53}, "standard_errors": {"electron_barrier_eV": 0.2, "hole_barrier_eV": 0.2, "interface_dipole_eV": 0.2}, "definitions": {"electron_barrier_eV": "The substrate's conduction edge less the Fermi level.", "hole_barrier_eV": "The Fermi level less the substrate's valence edge.", "work_of_separation_J_per_m2": "The energy to part the interface into two relaxed slabs, with the film still strained.", "shortest_distance_across_A": "The shortest distance between an atom of the substrate and one of the film.", "interface_dipole_eV": "How far joining raises the film's levels against the substrate's, from where a common vacuum level puts them.", "standard_errors": "Rough allowances for tied endings, a field in a slab, charge in r²SCAN's bands or a semimetal's gap on the k-mesh. They aren't statistical, and leave out the method's own error."}, "search": ["the learned potential PET-MAD, with D3's dispersion, relaxed 32 placings of 4 pairs of endings, and has a work of separation of 2.46 J/m² for this one", "BaSrTi₂O₆ ends, before relaxing and in one cell of its face, in Ti₂O₄, BaSrO₂ at 2.0 Å", "ScAl₃ ends, before relaxing and in one cell of its face, in ScAl, Al₂ at 2.0 Å", "BaSrTi₂O₆'s indices are on its ordered cell's axes, and its (110) is the (100) face of its parent perovskite"], "other_endings": ["in the same DFT with ScAl₃ ending in Al₂, ScAl at 2.0 Å, which ranks 0.24 J/m² behind: electron barrier 0.14 eV, hole barrier 3.17 eV, dipole +0.21 eV and work of separation 2.32 J/m², with a bare work function of 4.36 eV for ScAl₃ and Al–O nearest across (its joined cell's furthest atom, of O, moved 0.11 Å; less sure, for charge in r²SCAN's own bands)", "in the same DFT with BaSrTi₂O₆ ending in BaSrO₂, Ti₂O₄ at 2.0 Å, which ranks 0.89 J/m² behind: electron barrier 0.15 eV, hole barrier 3.16 eV, dipole +2.62 eV and work of separation 1.65 J/m², with a bare ionisation energy of 4.18 eV for BaSrTi₂O₆ and Sc–O nearest across (its joined cell's furthest atom, of Sc, moved 0.53 Å; less sure, for charge in r²SCAN's own bands)"], "bonding": "shortest distance across 2.13 Å (Sc–O, the film's atom first); contacts within 1.17 times their covalent radii and 0.7 Å of both atoms' shortest: Sc–O 19.2 per nm² at 2.13–2.66 Å, Al–Ti 6.4 per nm² at 2.80 Å", "structure": {"cell_A": [[5.592, 0.0, 0.0], [-0.029, 5.591, 0.0], [0.0, 0.0, 44.8]], "symbols": "Ba Sr O O O Ti Ti O O O Ba Sr O O O Ti Ti O O O Ba Sr O O O Ti Ti O O O Ba Sr O O O Ti Ti O O O Ba Sr O O O Ti Ti O O O Al Al Sc Al Al Al Sc Al Al Al Sc Al Al Al Sc Al Al Al Sc Al Al Al Sc Al", "substrate_atoms": 50, "positions_from_the_learned_potential_A": [[2.77, 2.82, 7.04], [0.0, 0.01, 7.32], [2.72, 0.03, 7.05], [5.54, 2.87, 7.05], [1.34, 4.23, 8.99], [2.79, 0.01, 8.94], [-0.01, 2.8, 8.94], [4.12, 4.24, 8.97], [1.35, 1.45, 8.97], [4.15, 1.43, 8.96], [5.57, 0.02, 11.0], [2.78, 2.81, 11.0], [5.51, 2.84, 10.98], [2.75, 0.06, 10.97], [4.13, 1.45, 12.93], [-0.01, 2.79, 12.93], [2.77, 5.59, 12.93], [1.33, 1.46, 12.93], [4.11, 4.25, 12.93], [1.32, 4.25, 12.94], [2.76, 2.82, 14.9], [5.58, 0.01, 14.9], [2.74, 0.05, 14.9], [5.53, 2.85, 14.9], [1.32, 4.25, 16.87], [2.77, 5.59, 16.87], [-0.01, 2.79, 16.87], [4.11, 4.25, 16.87], [1.33, 1.46, 16.87], [4.13, 1.45, 16.88], [5.57, 0.02, 18.85], [2.77, 2.8, 18.85], [5.52, 2.84, 18.85], [2.75, 0.06, 18.85], [4.14, 1.45, 20.82], [5.54, 2.83, 20.77], [2.75, 0.04, 20.77], [1.34, 1.43, 20.84], [4.15, 4.25, 20.83], [1.35, 4.22, 20.84], [2.76, 2.84, 22.72], [5.52, 0.04, 22.64], [2.78, 0.04, 22.85], [5.53, 2.81, 22.84], [0.94, 4.62, 24.76], [2.67, 0.0, 24.78], [0.02, 2.8, 24.78], [3.89, 4.03, 25.0], [1.66, 1.77, 24.92], [4.36, 1.22, 24.94], [4.18, 1.3, 37.76], [1.38, 1.3, 37.76], [2.77, 2.69, 35.6], [2.76, 5.49, 35.66], [4.18, 1.3, 33.54], [1.38, 1.3, 33.54], [2.8, 2.69, 31.48], [2.74, 5.49, 31.47], [4.18, 1.28, 29.22], [1.39, 1.28, 29.34], [3.04, 2.56, 26.44], [2.59, 5.44, 27.55], [1.37, 4.1, 37.76], [4.16, 4.09, 37.76], [5.55, 5.49, 35.6], [5.57, 2.69, 35.66], [1.37, 4.09, 33.54], [4.16, 4.09, 33.54], [5.52, 5.5, 31.47], [-0.01, 2.7, 31.47], [1.37, 4.07, 29.38], [4.17, 4.08, 29.23], [5.28, 5.41, 26.33], [0.13, 2.7, 27.55]], "relaxed_positions_A": [[2.77, 2.82, 7.04], [0.0, 0.01, 7.32], [2.72, 0.03, 7.05], [5.54, 2.87, 7.05], [1.34, 4.23, 8.99], [2.79, 0.01, 8.94], [-0.01, 2.8, 8.94], [4.12, 4.24, 8.97], [1.35, 1.45, 8.97], [4.15, 1.43, 8.96], [5.57, 0.02, 11.0], [2.78, 2.81, 11.0], [5.51, 2.84, 10.98], [2.75, 0.06, 10.97], [4.13, 1.45, 12.93], [-0.01, 2.79, 12.93], [2.77, 5.59, 12.93], [1.33, 1.46, 12.93], [4.11, 4.25, 12.93], [1.32, 4.25, 12.94], [2.76, 2.82, 14.9], [5.58, 0.01, 14.9], [2.74, 0.05, 14.9], [5.53, 2.85, 14.9], [1.32, 4.25, 16.87], [2.77, 5.59, 16.87], [-0.01, 2.79, 16.87], [4.11, 4.25, 16.87], [1.33, 1.46, 16.87], [4.13, 1.45, 16.88], [5.57, 0.02, 18.85], [2.77, 2.8, 18.85], [5.52, 2.84, 18.85], [2.75, 0.06, 18.85], [4.14, 1.44, 20.84], [5.54, 2.83, 20.79], [2.76, 0.03, 20.79], [1.34, 1.43, 20.84], [4.14, 4.25, 20.84], [1.35, 4.23, 20.83], [2.74, 2.84, 22.72], [5.56, 0.05, 22.63], [2.75, 0.04, 22.85], [5.54, 2.86, 22.85], [1.08, 4.5, 24.88], [2.79, 0.06, 24.79], [-0.08, 2.85, 24.79], [3.85, 3.95, 24.94], [1.61, 1.69, 24.98], [4.49, 1.11, 24.79], [4.14, 1.54, 37.83], [1.34, 1.54, 37.83], [2.73, 2.94, 35.67], [2.72, 5.73, 35.73], [4.14, 1.54, 33.61], [1.34, 1.54, 33.61], [2.73, 2.93, 31.54], [2.72, 5.73, 31.55], [4.13, 1.55, 29.41], [1.33, 1.54, 29.35], [2.62, 2.97, 26.42], [2.78, 5.74, 27.59], [1.33, 4.34, 37.83], [4.12, 4.34, 37.83], [5.51, 5.73, 35.67], [5.53, 2.94, 35.73], [1.33, 4.33, 33.61], [4.12, 4.34, 33.61], [5.52, 5.73, 31.53], [-0.07, 2.93, 31.55], [1.33, 4.33, 29.35], [4.12, 4.34, 29.39], [5.61, 5.73, 26.3], [-0.12, 2.93, 27.59]], "largest_force_eV_per_A": 0.065}, "notes_on_the_results": {"warnings": ["The Fermi level has reached r²SCAN's own conduction band, whose carriers hold it back, so the barriers are less sure. The edges are read just behind the relaxed atoms."]}, "run_times": ["structure search with the learned potential PET-MAD and D3 (74 atoms): 246 s on 16 vCPUs (AMD EPYC).", "r²SCAN+rVV10 potentials and edges of a bulk crystal in our DFT code (10 atoms): 10 s on 16 vCPUs (AMD EPYC).", "HSE06 band edges of a bulk crystal in our DFT code (10 atoms): 11 s on 16 vCPUs (AMD EPYC).", "r²SCAN+rVV10 relaxation of a slab in our DFT code, 7 runs (24 to 74 atoms): 42 to 363 s each on 16 vCPUs (AMD EPYC).", "r²SCAN+rVV10 single point of a slab in our DFT code, 7 runs (24 to 74 atoms): 13 to 119 s each on 16 vCPUs (AMD EPYC, Intel Xeon)."]}